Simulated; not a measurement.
{"material": "I4/mmm TiAl₃(101) on Fm-3m BaS(100)", "family": "metals on semiconductors and insulators", "design": {"substrate": "BaS", "film": "TiAl3", "fit": 1}, "method": "One abrupt interface between two stoichiometric slabs in vacuum, at 0 K, with the film strained to the substrate. Indices are on the axes of each space group's standard setting. Each crystal was relaxed beforehand in r²SCAN+rVV10 in VASP. The learned potential PET-MAD ranked its faces and endings, and with D3 chose the arrangement, and but for magnetic metals and some other magnets set the film's thinning and inner displacements and each slab's far face, which DFT holds as they are. r²SCAN+rVV10 in our DFT code (PAW, 480 eV, dipole correction) relaxed up to 6 Å on each side of the interface, and the same atoms of each slab alone, for up to three pairs of endings. The values are those of the pair with the highest work of separation less the cost of its two cuts, which is the potential's less what the bare slabs gain in DFT. Band edges are those of the unstrained bulk crystals in HSE06, plus any spin–orbit shift from r²SCAN in VASP, lined up by the atoms' potentials in each slab's middle, and followed to the interface along any field there.", "check_against_measurements": {"summary": "The barriers were compared with published measurements on 249 pairs, whatever face was measured and with a pair's two barriers related by its measured gap, and were 0.45 eV off for electrons and 0.53 for holes (root mean square), with the largest misses on wide gaps. Their differences between two substrates under one metal beat predicting none, though for electrons only narrowly without the gaps of over 5 eV, but those between two metals on one substrate didn't: they were 0.44 eV off against 0.38, though 70% of those measured at 0.2 eV or more had the right sign. The works were compared with those of 62 pairs, mostly from liquid drops on ceramics or glass and then raised by 28% (the median by which the solid metals' calculated surface energies exceed their liquids' measured surface tensions), and were 0.76 J/m² too high on average, most of all on nitrides, SiC and diamond, and their differences were worse than predicting none (1.04 against 0.54 J/m²). The dipole is unchecked. Where two metals' barriers were calculated to differ by 0.65 eV or more, the measured difference was typically a third of that, so a ranking of metals is the calculation's, and may not hold in real contacts. The 25 electron barriers that were calculated at 0.6 eV or less, with 1.5 eV or more for holes, were 0.5 eV too low on average. About a fifth of the library was added after this comparison: most of its magnets, ordered alloys and semimetals, every crystal of over 24 atoms, and those with Pr, Nd or a noble gas. Eleven electron barriers with those metals, seven of them Cr's, were then 0.77 eV off, or 0.43 without Cr on BN, which was 2.2 eV too low. Three more were stopped unfinished.", "properties": {"electron barrier": {"bar": "missed, with an error in a change of substrate of 0.63 eV, against a bar of 0.40 and 1.31 for predicting no change", "least_change_taken_as_resolved": "0.65 eV"}, "hole barrier": {"bar": "missed, with an error in a change of substrate of 0.80 eV, against a bar of 0.40 and 1.71 for predicting no change", "least_change_taken_as_resolved": "0.8 eV"}}, "failed": {"a barrier's change between two metals on one substrate": "an error of 0.44 eV, against a bar of 0.40 and 0.38 for predicting no change", "work of separation": "an error in a change of 1.04 J/m², against a bar of 0.45 and 0.54 for predicting no change"}}, "known_limit": "Against measurements of liquid metals on crystals with a gap, this method's works of separation did worse than predicting no change. They are those of ideal, clean faces, and can be many times the measured ones, above all on diamond, SiC and nitrides. Our DFT code often warns that a k-mesh, which is shifted off Γ, lacks the crystal's symmetry. For 107 bulk crystals with that warning, the HSE06 gaps were within 0.1 eV of VASP's. Its effect on the slabs is untested.", "warnings": ["Nothing tests how far the two crystals would react in time, or whether this interface could be grown. Other faces, endings or oxygen contents can give very different values."], "substrate": {"formula": "BaS", "space_group": "Fm-3m", "lattice_lengths_A": [6.388, 6.388, 6.388], "face": "(100)", "cells_in_the_ending": 1, "outer_planes_before_relaxing": "BaS, BaS at 3.2 Å", "on_the_relaxed_bare_face": "each element's outermost atom lies at a depth of 0.0 Å for Ba and 0.0 Å for S", "hse06_gap_eV": 3.07, "r2scan_rvv10_gap_without_spin_orbit_coupling_eV": 2.5, "spin_orbit_coupling_included": true, "bare_ionisation_energy_eV": 4.93, "bare_electron_affinity_eV": 1.86}, "film": {"formula": "TiAl3", "space_group": "I4/mmm", "lattice_lengths_A": [3.816, 3.816, 8.548], "face": "(101)", "cells_in_the_ending": 1, "outer_planes_before_relaxing": "Al, Al at 0.9 Å, Ti at 1.7 Å, Al at 2.6 Å", "on_the_relaxed_bare_face": "each element's outermost atom lies at a depth of 0.0 Å for Al and 1.6 Å for Ti", "note": "The lattice lengths are the unstrained crystal's, and the bare levels the strained film's.", "bare_work_function_eV": 4.08}, "fit": "7 cells of TiAl₃(101) on 6 of BaS(100), with [10-1] along [011], in 122.4 Å² and 184 atoms; the film is strained by +1.5% and −3.5% in the plane and +0.2% along its normal", "values": {"electron_barrier_eV": 0.31, "hole_barrier_eV": 2.75, "work_of_separation_J_per_m2": 0.9, "shortest_distance_across_A": 2.37, "interface_dipole_eV": 1.91}, "standard_errors": {}, "definitions": {"electron_barrier_eV": "The substrate's conduction edge less the Fermi level.", "hole_barrier_eV": "The Fermi level less the substrate's valence edge.", "work_of_separation_J_per_m2": "The energy to part the interface into two relaxed slabs, with the film still strained.", "shortest_distance_across_A": "The shortest distance between an atom of the substrate and one of the film.", "interface_dipole_eV": "How far joining raises the film's levels against the substrate's, from where a common vacuum level puts them."}, "search": ["the learned potential PET-MAD, with D3's dispersion, relaxed 32 placings of 2 pairs of endings, and has a work of separation of 0.96 J/m² for this one", "BaS ends, before relaxing and in one cell of its face, in BaS, BaS at 3.2 Å", "TiAl₃ ends, before relaxing and in one cell of its face, in Al, Al at 0.9 Å, Ti at 1.7 Å, Al at 2.6 Å"], "other_endings": ["in the same DFT with TiAl₃ ending in Al, Ti at 0.9 Å, Al at 1.7 Å, Al at 2.6 Å, which ranks 0.15 J/m² behind: electron barrier 0.26 eV, hole barrier 2.80 eV, dipole +2.37 eV and work of separation 0.74 J/m², with a bare work function of 4.49 eV for TiAl₃ and Al–S nearest across (its joined cell's furthest atom, of S, moved 0.52 Å; less sure, for charge in r²SCAN's own bands)"], "bonding": "shortest distance across 2.37 Å (Al–S, the film's atom first); contacts within 1.17 times their covalent radii and 0.7 Å of both atoms' shortest: Al–S 4.1 per nm² at 2.37–2.57 Å, Al–Ba 8.2 per nm² at 3.45–3.78 Å", "structure": {"cell_A": [[-9.034, 0.0, 0.0], [-4.517, -13.551, 0.0], [0.0, 0.0, 44.8]], "symbols": "Ba S Ba S Ba S Ba S Ba S Ba S Ba S Ba S Ba S Ba S Ba S Ba S Ba S Ba S Ba S Ba S Ba S Ba S Ba S Ba S Ba S Ba S Ba S Ba S Ba S Ba S Ba S Ba S Ba S Ba S Ba S Ba S Ba S Ba S Ba S Ba S Al Ti Al Al Al Ti Al Al Al Ti Al Al Al Ti Al Al Al Ti Al Al Al Ti Al Al Al Ti Al Al Al Ti Al Al Al Ti Al Al Al Ti Al Al Al Ti Al Al Al Ti Al Al Al Ti Al Al Al Ti Al Al Al Ti Al Al Al Ti Al Al Al Ti Al Al Al Ti Al Al Al Ti Al Al Al Ti Al Al Al Ti Al Al Al Ti Al Al Al Ti Al Al Al Ti Al Al Al Ti Al Al Al Ti Al Al Al Ti Al Al Al Ti Al Al", "substrate_atoms": 72, "positions_from_the_learned_potential_A": [[-6.77, -6.78, 6.74], [-9.03, -9.03, 6.74], [-9.03, -9.03, 9.88], [-6.77, -6.77, 9.87], [-6.78, -6.78, 13.08], [-9.03, -9.03, 13.08], [-9.03, -9.03, 16.28], [-6.78, -6.78, 16.28], [-6.77, -6.78, 19.39], [-9.04, -9.06, 19.5], [-8.98, -8.98, 22.7], [-6.78, -6.78, 22.4], [-6.77, -2.26, 6.74], [-9.03, -4.51, 6.74], [-9.03, -4.51, 9.88], [-6.77, -2.25, 9.87], [-6.78, -2.26, 13.08], [-9.03, -4.52, 13.08], [-9.03, -4.52, 16.28], [-6.78, -2.26, 16.28], [-6.76, -2.26, 19.46], [-9.04, -4.5, 19.5], [-8.98, -4.59, 22.7], [-6.72, -2.06, 22.72], [-11.29, -6.78, 6.74], [-4.51, -9.03, 6.74], [-4.51, -9.03, 9.88], [-2.26, -6.77, 9.87], [-2.26, -6.78, 13.08], [-4.52, -9.03, 13.08], [-4.52, -9.03, 16.28], [-2.26, -6.78, 16.28], [-11.29, -6.78, 19.46], [-4.5, -9.05, 19.5], [-4.6, -9.02, 22.69], [-2.27, -6.78, 22.66], [-2.26, -2.26, 6.74], [-4.51, -4.51, 6.74], [-4.51, -4.51, 9.88], [-2.26, -2.25, 9.87], [-2.26, -2.26, 13.08], [-4.52, -4.52, 13.08], [-4.52, -4.52, 16.28], [-2.26, -2.26, 16.28], [-2.26, -2.28, 19.46], [-4.5, -4.5, 19.5], [-4.6, -4.55, 22.69], [-2.26, -2.41, 22.67], [-6.77, -11.29, 6.74], [-9.03, -13.55, 6.74], [-9.03, -13.55, 9.88], [-6.77, -11.29, 9.87], [-6.78, -11.29, 13.08], [-4.52, 0.0, 13.08], [-4.52, 0.0, 16.28], [-6.78, -11.29, 16.28], [-6.76, -11.3, 19.46], [-9.03, -13.55, 19.5], [-9.02, -13.48, 22.65], [-6.72, -11.5, 22.72], [-11.29, -11.29, 6.74], [-13.55, -13.55, 6.74], [-13.55, -13.55, 9.88], [-11.29, -11.29, 9.87], [-11.29, -11.29, 13.08], [0.0, 0.0, 13.08], [0.0, 0.0, 16.28], [-11.29, -11.29, 16.28], [-11.29, -11.28, 19.46], [-9.03, -0.01, 19.5], [-9.02, -0.08, 22.65], [-11.29, -11.15, 22.67], [-2.87, -4.85, 38.06], [-5.6, -4.86, 37.27], [-3.72, -6.79, 36.43], [-6.33, -6.79, 35.5], [-4.47, -4.86, 34.65], [-2.58, -6.79, 33.77], [-5.22, -6.79, 32.92], [-3.33, -4.85, 32.04], [-5.98, -4.85, 31.17], [-4.09, -6.79, 30.32], [-6.72, -6.79, 29.46], [-4.83, -4.85, 28.59], [-2.96, -6.79, 27.7], [-5.6, -6.79, 26.88], [-3.73, -4.84, 26.04], [-6.75, -4.88, 25.34], [-7.39, -2.92, 38.06], [-1.08, -2.92, 37.27], [-8.24, -4.86, 36.43], [-1.82, -4.85, 35.5], [-8.99, -2.92, 34.65], [-7.1, -4.85, 33.77], [-9.73, -4.86, 32.92], [-7.85, -2.92, 32.04], [-1.46, -2.92, 31.17], [-8.62, -4.85, 30.32], [-2.2, -4.85, 29.43], [-9.39, -2.9, 28.55], [-7.52, -4.85, 27.79], [-10.12, -4.84, 26.76], [-8.37, -2.91, 25.98], [-2.11, -2.84, 25.01], [-2.87, -0.98, 38.06], [-5.6, -0.98, 37.27], [-3.72, -2.92, 36.43], [-6.33, -2.92, 35.5], [-4.47, -0.98, 34.65], [-2.58, -2.92, 33.77], [-5.22, -2.92, 32.92], [-3.33, -0.98, 32.04], [-5.98, -0.98, 31.17], [-4.09, -2.91, 30.31], [-6.73, -2.91, 29.45], [-4.84, -0.98, 28.55], [-2.96, -2.9, 27.69], [-5.59, -2.95, 26.87], [-3.76, -0.94, 25.97], [-6.59, -1.2, 25.06], [-11.91, -12.6, 38.06], [-5.6, -12.6, 37.27], [-8.24, -0.98, 36.43], [-1.82, -0.98, 35.5], [-4.47, -12.6, 34.65], [-7.1, -0.98, 33.77], [-0.7, -0.98, 32.92], [-12.37, -12.6, 32.04], [-5.98, -12.6, 31.17], [-8.61, -0.98, 30.32], [-2.21, -0.97, 29.43], [-4.84, -12.6, 28.55], [-7.49, -0.99, 27.69], [-1.1, -0.93, 26.76], [-12.79, -12.63, 25.97], [-6.59, -12.38, 25.06], [-7.39, -10.66, 38.06], [-10.11, -10.66, 37.27], [-8.24, -12.6, 36.43], [-10.85, -12.6, 35.5], [-8.99, -10.66, 34.65], [-7.1, -12.6, 33.77], [-9.73, -12.6, 32.92], [-7.85, -10.66, 32.04], [-10.49, -10.66, 31.17], [-8.61, -12.6, 30.32], [-11.24, -12.61, 29.43], [-9.39, -10.68, 28.55], [-7.5, -12.58, 27.69], [-10.13, -12.64, 26.76], [-8.36, -10.66, 25.99], [-11.14, -10.75, 25.01], [-11.91, -8.73, 38.06], [-5.6, -8.73, 37.27], [-3.72, -10.66, 36.43], [-6.33, -10.66, 35.5], [-4.47, -8.73, 34.65], [-11.62, -10.66, 33.77], [-5.22, -10.66, 32.92], [-3.33, -8.72, 32.04], [-5.98, -8.73, 31.17], [-4.09, -10.67, 30.31], [-6.73, -10.67, 29.45], [-4.83, -8.72, 28.6], [-11.99, -10.68, 27.69], [-5.6, -10.63, 26.87], [-3.74, -8.74, 26.04], [-6.73, -8.7, 25.34], [-7.39, -6.79, 38.06], [-10.11, -6.79, 37.27], [-8.24, -8.73, 36.43], [-10.85, -8.73, 35.5], [-8.99, -6.79, 34.65], [-7.1, -8.73, 33.77], [-9.73, -8.73, 32.92], [-7.85, -6.79, 32.04], [-10.49, -6.79, 31.17], [-8.62, -8.73, 30.32], [-11.24, -8.73, 29.43], [-9.39, -6.79, 28.55], [-7.52, -8.72, 27.79], [-10.12, -8.74, 26.76], [-8.39, -6.79, 25.95], [-11.16, -6.8, 25.01]], "relaxed_positions_A": [[-6.77, -6.78, 6.74], [-9.03, -9.03, 6.74], [-9.03, -9.03, 9.88], [-6.77, -6.77, 9.87], [-6.78, -6.78, 13.08], [-9.03, -9.03, 13.08], [-9.03, -9.03, 16.28], [-6.78, -6.78, 16.28], [-6.77, -6.78, 19.4], [-9.03, -9.06, 19.48], [-8.97, -8.99, 22.69], [-6.77, -6.78, 22.39], [-6.77, -2.26, 6.74], [-9.03, -4.51, 6.74], [-9.03, -4.51, 9.88], [-6.77, -2.25, 9.87], [-6.78, -2.26, 13.08], [-9.03, -4.52, 13.08], [-9.03, -4.52, 16.28], [-6.78, -2.26, 16.28], [-6.76, -2.26, 19.47], [-9.03, -4.5, 19.48], [-8.97, -4.57, 22.69], [-6.73, -2.07, 22.69], [-11.29, -6.78, 6.74], [-4.51, -9.03, 6.74], [-4.51, -9.03, 9.88], [-2.26, -6.77, 9.87], [-2.26, -6.78, 13.08], [-4.52, -9.03, 13.08], [-4.52, -9.03, 16.28], [-2.26, -6.78, 16.28], [-11.29, -6.78, 19.47], [-4.5, -9.06, 19.48], [-4.57, -9.01, 22.69], [-2.25, -6.78, 22.64], [-2.26, -2.26, 6.74], [-4.51, -4.51, 6.74], [-4.51, -4.51, 9.88], [-2.26, -2.25, 9.87], [-2.26, -2.26, 13.08], [-4.52, -4.52, 13.08], [-4.52, -4.52, 16.28], [-2.26, -2.26, 16.28], [-2.25, -2.28, 19.47], [-4.5, -4.5, 19.48], [-4.58, -4.56, 22.69], [-2.24, -2.42, 22.66], [-6.77, -11.29, 6.74], [-9.03, -13.55, 6.74], [-9.03, -13.55, 9.88], [-6.77, -11.29, 9.87], [-6.78, -11.29, 13.08], [-4.52, 0.0, 13.08], [-4.52, 0.0, 16.28], [-6.78, -11.29, 16.28], [-6.76, -11.3, 19.47], [-9.03, -13.55, 19.48], [-9.02, -13.52, 22.66], [-6.73, -11.5, 22.68], [-11.29, -11.29, 6.74], [-13.55, -13.55, 6.74], [-13.55, -13.55, 9.88], [-11.29, -11.29, 9.87], [-11.29, -11.29, 13.08], [0.0, 0.0, 13.08], [0.0, 0.0, 16.28], [-11.29, -11.29, 16.28], [-11.29, -11.28, 19.47], [-9.03, -0.01, 19.48], [-9.02, -0.04, 22.66], [-11.27, -11.15, 22.65], [-2.86, -4.85, 38.11], [-5.58, -4.85, 37.32], [-3.7, -6.79, 36.48], [-6.31, -6.79, 35.55], [-4.45, -4.85, 34.7], [-2.57, -6.79, 33.82], [-5.2, -6.79, 32.97], [-3.32, -4.85, 32.09], [-5.96, -4.85, 31.22], [-4.07, -6.79, 30.34], [-6.72, -6.79, 29.48], [-4.84, -4.85, 28.61], [-2.94, -6.79, 27.72], [-5.58, -6.79, 26.87], [-3.75, -4.83, 26.05], [-6.74, -4.88, 25.35], [-7.37, -2.92, 38.11], [-1.06, -2.92, 37.32], [-8.22, -4.85, 36.48], [-1.8, -4.85, 35.55], [-8.97, -2.92, 34.7], [-7.08, -4.85, 33.82], [-9.72, -4.85, 32.97], [-7.83, -2.92, 32.09], [-1.44, -2.92, 31.22], [-8.6, -4.84, 30.35], [-2.2, -4.85, 29.46], [-9.38, -2.9, 28.58], [-7.51, -4.85, 27.81], [-10.11, -4.85, 26.76], [-8.34, -2.93, 26.03], [-2.17, -2.82, 25.02], [-2.86, -0.98, 38.11], [-5.58, -0.98, 37.32], [-3.7, -2.92, 36.48], [-6.31, -2.92, 35.55], [-4.45, -0.98, 34.7], [-2.57, -2.92, 33.82], [-5.2, -2.92, 32.97], [-3.32, -0.98, 32.09], [-5.96, -0.98, 31.22], [-4.08, -2.91, 30.34], [-6.72, -2.91, 29.47], [-4.85, -0.98, 28.58], [-2.95, -2.9, 27.71], [-5.58, -2.94, 26.84], [-3.75, -0.94, 26.01], [-6.67, -1.17, 25.09], [-11.89, -12.6, 38.11], [-5.58, -12.6, 37.32], [-8.22, -0.98, 36.48], [-1.8, -0.98, 35.55], [-4.45, -12.6, 34.7], [-7.08, -0.98, 33.82], [-0.68, -0.98, 32.97], [-12.35, -12.59, 32.09], [-5.96, -12.6, 31.22], [-8.6, -0.97, 30.34], [-2.2, -0.98, 29.46], [-4.85, -12.6, 28.58], [-7.48, -0.99, 27.73], [-1.08, -0.94, 26.75], [-12.79, -12.64, 26.01], [-6.67, -12.4, 25.09], [-7.37, -10.66, 38.11], [-10.1, -10.66, 37.32], [-8.22, -12.6, 36.48], [-10.83, -12.6, 35.55], [-8.97, -10.66, 34.7], [-7.08, -12.6, 33.82], [-9.72, -12.6, 32.97], [-7.83, -10.66, 32.09], [-10.47, -10.66, 31.22], [-8.6, -12.61, 30.34], [-11.23, -12.6, 29.46], [-9.38, -10.68, 28.58], [-7.48, -12.59, 27.73], [-10.12, -12.63, 26.75], [-8.34, -10.65, 26.03], [-11.2, -10.75, 25.02], [-11.89, -8.73, 38.11], [-5.58, -8.73, 37.32], [-3.7, -10.66, 36.48], [-6.31, -10.66, 35.55], [-4.45, -8.73, 34.7], [-11.6, -10.66, 33.82], [-5.2, -10.66, 32.97], [-3.32, -8.72, 32.09], [-5.96, -8.72, 31.22], [-4.08, -10.66, 30.34], [-6.72, -10.67, 29.47], [-4.84, -8.73, 28.61], [-11.98, -10.68, 27.71], [-5.58, -10.64, 26.84], [-3.75, -8.75, 26.05], [-6.74, -8.7, 25.36], [-7.37, -6.79, 38.11], [-10.1, -6.79, 37.32], [-8.22, -8.73, 36.48], [-10.83, -8.72, 35.55], [-8.97, -6.79, 34.7], [-7.08, -8.73, 33.82], [-9.72, -8.73, 32.97], [-7.83, -6.79, 32.09], [-10.47, -6.79, 31.22], [-8.6, -8.73, 30.35], [-11.23, -8.73, 29.46], [-9.38, -6.79, 28.59], [-7.51, -8.72, 27.81], [-10.11, -8.73, 26.76], [-8.34, -6.79, 26.02], [-11.26, -6.79, 25.02]], "largest_force_eV_per_A": 0.016}, "run_times": ["structure search with the learned potential PET-MAD and D3 (184 atoms): 316 s on 16 vCPUs (AMD EPYC).", "r²SCAN+rVV10 potentials and edges of a bulk crystal in our DFT code (2 atoms): 5 s on 16 vCPUs (AMD EPYC).", "HSE06 band edges of a bulk crystal in our DFT code (2 atoms): 8 s on 16 vCPUs (AMD EPYC).", "r²SCAN+rVV10 relaxation of a slab in our DFT code, 5 runs (72 to 184 atoms): 31 to 327 s each on 16 vCPUs (AMD EPYC).", "r²SCAN+rVV10 single point of a slab in our DFT code, 2 runs (184 atoms): 228 to 241 s each on 60 vCPUs (AMD EPYC).", "r²SCAN+rVV10 single point of a slab in our DFT code, 3 runs (72 to 112 atoms): 119 to 137 s each on 16 vCPUs (AMD EPYC)."]}